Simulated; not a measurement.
{"formula": "CaNi2H6", "space_group": "P6/mmm", "property": "plasma frequency and Fermi velocity", "method": {"name": "r²SCAN", "program": "The DFT code and BoltzTraP2 26.3.1", "known_error": "In our tests on 28 metals, its plasma frequencies missed the measured ones by 13% in the median and were mostly too high, most of all in the magnets Fe and FeSn, at 1.7 and 2.6 times the measured."}, "notes": ["BoltzTraP2 interpolated the bands from 243 irreducible k-points. The sums over the Fermi surface are at 300 K, without spin–orbit coupling. The plasma frequency is Drude's, unscreened. All electrons are taken to have one mean free path λ, which isn't calculated. Correlations that make electrons heavier are left out."], "structure": {"cell": {"a": 4.413, "c": 4.227}, "sites": [["Ca", "1a", 0, 0, 0], ["Ni", "2d", "1/3", "2/3", 0.5], ["H", "6i", 0.5, 0, 0.2669]], "relaxed_in": "r²SCAN", "starting_structure": "a guess, made by putting other elements into another crystal's structure, and relaxing or resizing it with learned potentials"}, "values": {"plasma_frequency_eV": 3.5, "rms_fermi_velocity_1e5_m_per_s": 4.37, "resistivity_times_mean_free_path_1e-16_ohm_m2": 18.0, "lowest_plasma_frequency_eV": 3.45, "highest_plasma_frequency_eV": 3.53, "resistivity_times_mean_free_path_along_best_axis_1e-16_ohm_m2": 17.8, "resistivity_times_mean_free_path_along_worst_axis_1e-16_ohm_m2": 18.6}, "ground_state": {"method": "r²SCAN", "program": "dft", "energy_above_hull_meV_per_atom": 0, "magnetic_order": "none"}, "notes_on_the_results": {"notes": ["The plasma frequency is 3.53 eV in the ab plane and 3.45 along c, with a root mean square of 3.50. On their own k-mesh, these sums have 0.19 states per eV and atom at the Fermi level.", "The resistivity times λ is 17.8 × 10⁻¹⁶ Ω m² in the ab plane and 18.6 along c, with a harmonic mean of 18.0."]}, "run_times": {"this_property": ["r²SCAN single point with band energies, 2 runs (9 atoms, 9×9×9 k-mesh): 7 s (bands at 243 k-points) and 20 s (bands at 96 k-points) on 4 vCPUs (Intel Xeon).", "r²SCAN single point with band energies (9 atoms, 9×9×9 k-mesh, bands at 320 k-points): 6 s on 16 vCPUs (Intel Xeon).", "BoltzTraP2, band interpolation and Boltzmann transport, 2 runs (9 atoms, 3 bands): 5 s (96 irreducible k-points) and 6 s (243 irreducible k-points) on 4 vCPUs (AMD EPYC).", "Together these used 4.1 vCPU-minutes."]}}